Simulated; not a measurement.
{"formula": "LiLuF4", "space_group": "I4_1/a", "property": "relaxed structure and ground state", "method": {"name": "revPBE", "program": "dft", "in_general": "The crystal is relaxed with density functional theory in a plane-wave PAW code, using revPBE, a GGA functional, with spin. DFT starts from a learned potential's guess (PET-MAD or PET-OMat) where that lies near the starting structure, and from the starting structure too where the guess goes far. A few collinear magnetic orders are tried wherever a moment survives, and the relaxation keeps the starting symmetry unless such an order lowers it. All this is at 0 K, for perfectly ordered crystals, without zero-point energy, spin–orbit coupling, a Hubbard U or long-range dispersion forces."}, "structure": {"origin_choice": 2, "cell": {"a": 5.261, "c": 10.772}, "sites": [["Li", "4a", 0, 0.25, 0.125], ["Lu", "4b", 0, 0.25, 0.625], ["F", "16f", 0.17, 0.0362, 0.7948]], "relaxed_in": "revPBE", "starting_structure": "a guess, made by putting other elements into another crystal's structure, and relaxing or resizing it with learned potentials", "before_relaxation": {"space_group": "I4_1/a", "origin_choice": 2, "cell": {"a": 5.132, "c": 10.507}, "sites": [["Li", "4a", 0, 0.25, 0.125], ["Lu", "4b", 0, 0.25, 0.625], ["F", "16f", 0.1673, 0.0328, 0.7937]]}}, "values": {"volume_Å3_per_atom": 12.43, "density_g_per_cm3": 5.74, "formation_energy_eV_per_atom": -3.566, "band_gap_eV": 7.48, "least_direct_gap_eV": 7.56, "magnetic_order": "none"}, "notes_on_the_results": {"notes": ["Relaxed LiLuF₄: space group I4_1/a, 12 atoms in the primitive cell, 12.43 Å³ per atom, 5.74 g/cm³", "Neighbours: Li has 4 F at 1.95 Å [LiF₄ tetrahedron, angles 101 to 128°]. Lu has 8 F (4 at 2.24 and 4 at 2.33 Å) [LuF₈ triangular dodecahedron]. F has 1 Li at 1.95 Å and 2 Lu at 2.24 and 2.33 Å. The shortest Li–Lu distance is 3.72 Å, Li–Li 3.76 Å and Lu–Lu 3.76 Å.", "Formation energy: −3.566 eV per atom, from bcc Li (space group Im-3m), hcp Lu (space group P6_3/mmc) and F₂ molecules.", "Magnetism: no moments survive from a start with parallel spins.", "Band gap (revPBE): 7.48 eV, indirect, from a point near k = (0.23, 0.19, 1) to Γ. The least direct gap is 7.56 eV, at Γ. Here k is in the reciprocal axes of the conventional cell."]}, "run_times": {"this_calculation": ["The learned potential PET-MAD, first guess at the structure, which DFT may not use (12 atoms): 15 s on 4 vCPUs (Intel Xeon).", "revPBE single point, 2 runs (12 atoms): 6 s (245 k-points) and 11 s (75 k-points, spin-polarised) on 4 vCPUs.", "revPBE relaxation (12 atoms, 75 k-points, 7 steps): 9 s on 4 vCPUs (AMD EPYC).", "revPBE single point with band energies, 3 runs (12 atoms, 75 k-points): from 9 s (bands at 13 k-points) to 11 s (bands at 81 k-points) on 4 vCPUs, summing to 29 s.", "Together these used 4.7 vCPU-minutes."]}}